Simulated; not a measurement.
{"material": "Pm-3n Nb₃Sn(111) on P-62m CaAgAs(10-10)", "family": "metals on semiconductors and insulators", "design": {"substrate": "CaAgAs", "film": "Nb3Sn", "fit": 1}, "method": "One abrupt interface between two stoichiometric slabs in vacuum, at 0 K, with the film strained to the substrate. Indices are on the axes of each space group's standard setting. Each crystal was relaxed beforehand in r²SCAN+rVV10 in VASP. The learned potential PET-MAD ranked its faces and endings, and with D3 chose the arrangement, and but for magnetic metals and some other magnets set the film's thinning and inner displacements and each slab's far face, which DFT holds as they are. r²SCAN+rVV10 in our DFT code (PAW, 480 eV, dipole correction) relaxed up to 6 Å on each side of the interface, and the same atoms of each slab alone, for up to three pairs of endings. The values are those of the pair with the highest work of separation less the cost of its two cuts, which is the potential's less what the bare slabs gain in DFT. Band edges are those of the unstrained bulk crystals in HSE06, plus any spin–orbit shift, lined up by the atoms' potentials in each slab's middle, and followed to the interface along any field there. The spin–orbit shifts of CaAgAs are HSE06's own, on that build. They're how far the whole zone's edges move, against the mean potential, when the coupling is turned on.", "check_against_measurements": {"summary": "The barriers were compared with published measurements on 249 pairs, whatever face was measured and with a pair's two barriers related by its measured gap, and were 0.45 eV off for electrons and 0.53 for holes (root mean square), with the largest misses on wide gaps. Their differences between two substrates under one metal beat predicting none, though for electrons only narrowly without the gaps of over 5 eV, but those between two metals on one substrate didn't: they were 0.44 eV off against 0.38, though 70% of those measured at 0.2 eV or more had the right sign. The works were compared with those of 62 pairs, mostly from liquid drops on ceramics or glass and then raised by 28% (the median by which the solid metals' calculated surface energies exceed their liquids' measured surface tensions), and were 0.76 J/m² too high on average, most of all on nitrides, SiC and diamond, and their differences were worse than predicting none (1.04 against 0.54 J/m²). The dipole is unchecked. Where two metals' barriers were calculated to differ by 0.65 eV or more, the measured difference was typically a third of that, so a ranking of metals is the calculation's, and may not hold in real contacts. The 25 electron barriers that were calculated at 0.6 eV or less, with 1.5 eV or more for holes, were 0.5 eV too low on average. About a fifth of the library was added after this comparison: most of its magnets, ordered alloys and semimetals, every crystal of over 24 atoms, and those with Pr, Nd or a noble gas. Eleven electron barriers with those metals, seven of them Cr's, were then 0.77 eV off, or 0.43 without Cr on BN, which was 2.2 eV too low. Three more were stopped unfinished.", "properties": {"electron barrier": {"bar": "missed, with an error in a change of substrate of 0.63 eV, against a bar of 0.40 and 1.31 for predicting no change", "least_change_taken_as_resolved": "0.65 eV"}, "hole barrier": {"bar": "missed, with an error in a change of substrate of 0.80 eV, against a bar of 0.40 and 1.71 for predicting no change", "least_change_taken_as_resolved": "0.8 eV"}}, "failed": {"a barrier's change between two metals on one substrate": "an error of 0.44 eV, against a bar of 0.40 and 0.38 for predicting no change", "work of separation": "an error in a change of 1.04 J/m², against a bar of 0.45 and 0.54 for predicting no change"}}, "known_limit": "Against measurements of liquid metals on crystals with a gap, this method's works of separation did worse than predicting no change. They are those of ideal, clean faces, and can be many times the measured ones, above all on diamond, SiC and nitrides.", "warnings": ["Nothing tests how far the two crystals would react in time, or whether this interface could be grown. Other faces, endings or oxygen contents can give very different values."], "caution": "Some of these results are doubtful; see the notes after them.", "substrate": {"formula": "CaAgAs", "space_group": "P-62m", "lattice_lengths_A": [7.18, 7.18, 4.264], "face": "(10-10)", "cells_in_the_ending": 1, "outer_planes_before_relaxing": "Ag, As at 0.5 Å, Ca at 1.0 Å, Ca at 2.1 Å", "on_the_relaxed_bare_face": "each element's outermost atom lies at a depth of 0.0 Å for Ag, 0.2 Å for As and 0.6 Å for Ca", "hse06_gap_eV": 0.06, "r2scan_rvv10_gap_without_spin_orbit_coupling_eV": 0.1, "spin_orbit_coupling_included": true, "bare_ionisation_energy_eV": 3.74, "bare_electron_affinity_eV": 3.68}, "film": {"formula": "Nb3Sn", "space_group": "Pm-3n", "lattice_lengths_A": [5.291, 5.291, 5.291], "face": "(111)", "cells_in_the_ending": 1, "outer_planes_before_relaxing": "Nb₃, Sn at 0.8 Å, Nb₃ at 1.5 Å, Sn at 2.3 Å", "on_the_relaxed_bare_face": "each element's outermost atom lies at a depth of 0.0 Å for Nb and 0.5 Å for Sn", "note": "The lattice lengths are the unstrained crystal's, and the bare levels the strained film's.", "bare_work_function_eV": 3.74}, "fit": "2 cells of Nb₃Sn(111) on 3 of CaAgAs(10-10), with [10-1] along [1-210], in 91.9 Å² and 172 atoms; the film is strained by −1.3% and −4.0% in the plane and +2.8% along its normal", "values": {"electron_barrier_eV": -0.04, "hole_barrier_eV": 0.1, "work_of_separation_J_per_m2": 2.62, "shortest_distance_across_A": 2.69, "interface_dipole_eV": 0.1}, "standard_errors": {"electron_barrier_eV": 0.2, "hole_barrier_eV": 0.2, "interface_dipole_eV": 0.2}, "definitions": {"electron_barrier_eV": "The substrate's conduction edge less the Fermi level.", "hole_barrier_eV": "The Fermi level less the substrate's valence edge.", "work_of_separation_J_per_m2": "The energy to part the interface into two relaxed slabs, with the film still strained.", "shortest_distance_across_A": "The shortest distance between an atom of the substrate and one of the film.", "interface_dipole_eV": "How far joining raises the film's levels against the substrate's, from where a common vacuum level puts them.", "standard_errors": "Rough allowances for tied endings, a field in a slab, charge in r²SCAN's bands or a semimetal's gap on the k-mesh. They aren't statistical, and leave out the method's own error."}, "search": ["the learned potential PET-MAD, with D3's dispersion, relaxed 96 placings of 6 pairs of endings, and has a work of separation of 2.72 J/m² for this one", "CaAgAs ends, before relaxing and in one cell of its face, in Ag, As at 0.5 Å, Ca at 1.0 Å, Ca at 2.1 Å", "Nb₃Sn ends, before relaxing and in one cell of its face, in Nb₃, Sn at 0.8 Å, Nb₃ at 1.5 Å, Sn at 2.3 Å"], "other_endings": ["in the same DFT with CaAgAs ending in CaAgAs, Ag at 1.6 Å, As at 2.1 Å, Ca at 2.6 Å, which ranks 0.29 J/m² behind: electron barrier 0.14 eV, hole barrier −0.08 eV, dipole +0.34 eV and work of separation 2.32 J/m², with a bare ionisation energy of 3.32 eV for CaAgAs and Nb–As nearest across (its joined cell's furthest atom, of As, moved 1.92 Å; less sure, for charge in r²SCAN's own bands, a negative barrier, a rearranged joined cell and the start of a reaction or of mixing)", "in the same DFT with Nb₃Sn ending in Sn, Nb₃ at 0.8 Å, Sn at 1.5 Å, Nb₃ at 2.3 Å, which ranks 0.43 J/m² behind: electron barrier 0.10 eV, hole barrier −0.04 eV and work of separation 2.22 J/m², with a bare work function of 4.17 eV for Nb₃Sn and Nb–As nearest across (its joined cell's furthest atom, of Ag, moved 0.34 Å; less sure, for charge in r²SCAN's own bands and a negative barrier)"], "bonding": "shortest distance across 2.69 Å (Nb–As, the film's atom first); contacts within 1.17 times their covalent radii and 0.7 Å of both atoms' shortest: Nb–As 10.9 per nm² at 2.69–3.27 Å, Nb–Ag 13.1 per nm² at 2.80–3.36 Å, Sn–As 1.1 per nm² at 2.97 Å, Nb–Ca 4.4 per nm² at 3.13–3.89 Å, Sn–Ag 2.2 per nm² at 3.15–3.20 Å, Sn–Ca 1.1 per nm² at 3.32 Å", "structure": {"cell_A": [[0.0, 7.18, 0.0], [-12.792, 0.0, 0.0], [0.0, 0.0, 50.4]], "symbols": "Ca Ag As Ag As Ca Ca As Ag Ca Ag As Ag As Ca Ca As Ag Ca Ag As Ag As Ca Ca As Ag Ca Ag As Ag As Ca Ca As Ag Ca Ag As Ag As Ca Ca As Ag Ca Ag As Ag As Ca Ca As Ag Ca Ag As Ag As Ca Ca As Ag Ca Ag As Ag As Ca Ca As Ag Ca Ag As Ag As Ca Ca As Ag Ca Ag As Ag As Ca Ca As Ag Ca Ag As Ag As Ca Ca As Ag Ca Ag As Ag As Ca Ca As Ag Sn Nb Nb Nb Sn Nb Nb Nb Sn Nb Nb Nb Sn Nb Nb Nb Sn Nb Nb Nb Sn Nb Nb Nb Sn Nb Nb Nb Sn Nb Nb Nb Sn Nb Nb Nb Sn Nb Nb Nb Sn Nb Nb Nb Sn Nb Nb Nb Sn Nb Nb Nb Sn Nb Nb Nb Sn Nb Nb Nb Sn Nb Nb Nb", "substrate_atoms": 108, "positions_from_the_learned_potential_A": [[-8.53, 2.9, 7.07], [-6.4, 5.59, 7.24], [-8.53, 0.01, 6.99], [-6.4, 0.9, 8.54], [-6.4, 3.57, 8.99], [-8.53, 5.73, 9.59], [-8.53, 2.07, 10.63], [-6.4, 7.18, 11.15], [-6.4, 4.49, 11.64], [-8.53, 6.56, 13.19], [-6.4, 1.8, 13.19], [-8.53, 3.59, 13.19], [-6.4, 4.49, 14.74], [-6.4, 0.0, 15.26], [-8.53, 2.1, 15.77], [-8.53, 5.69, 16.84], [-6.4, 3.59, 17.34], [-6.4, 0.9, 17.86], [-8.53, 2.97, 19.41], [-6.4, 5.39, 19.41], [-8.53, 7.18, 19.41], [-6.4, 0.9, 20.96], [-6.4, 3.59, 21.48], [-8.53, 5.69, 21.98], [-8.53, 2.1, 23.06], [-6.4, 7.18, 23.56], [-6.4, 4.49, 24.08], [-8.53, 6.56, 25.62], [-6.4, 1.83, 25.61], [-8.54, 3.59, 25.6], [-6.45, 4.47, 27.12], [-6.42, 0.01, 27.65], [-8.56, 2.09, 28.12], [-8.49, 5.63, 29.39], [-6.37, 3.63, 29.73], [-6.76, 0.86, 30.26], [-4.26, 2.9, 7.07], [-2.13, 5.59, 7.24], [-4.26, 0.01, 6.99], [-2.14, 0.9, 8.54], [-2.13, 3.57, 8.99], [-4.27, 5.73, 9.59], [-4.26, 2.07, 10.63], [-2.13, 7.18, 11.15], [-2.13, 4.49, 11.64], [-4.26, 6.56, 13.19], [-2.13, 1.8, 13.19], [-4.26, 3.59, 13.19], [-2.13, 4.49, 14.74], [-2.13, 0.0, 15.26], [-4.26, 2.1, 15.77], [-4.26, 5.69, 16.84], [-2.13, 3.59, 17.34], [-2.13, 0.9, 17.86], [-4.26, 2.97, 19.41], [-2.13, 5.39, 19.41], [-4.26, 7.18, 19.41], [-2.13, 0.9, 20.96], [-2.13, 3.59, 21.48], [-4.26, 5.69, 21.98], [-4.26, 2.1, 23.06], [-2.13, 7.18, 23.56], [-2.13, 4.49, 24.08], [-4.29, 6.6, 25.58], [-2.13, 1.82, 25.61], [-4.25, 3.61, 25.69], [-2.09, 4.51, 27.03], [-2.08, 7.18, 27.68], [-4.3, 2.03, 28.23], [-4.25, 5.62, 29.02], [-2.16, 3.48, 31.01], [-1.94, 0.92, 30.2], [-0.0, 2.9, 7.07], [-10.66, 5.59, 7.24], [-12.79, 0.01, 6.99], [-10.67, 0.9, 8.54], [-10.66, 3.57, 8.99], [-0.0, 5.73, 9.59], [-0.0, 2.07, 10.63], [-10.66, 7.18, 11.15], [-10.66, 4.49, 11.64], [0.0, 6.56, 13.19], [-10.66, 1.8, 13.19], [0.0, 3.59, 13.19], [-10.66, 4.49, 14.74], [-10.66, 0.0, 15.26], [0.0, 2.1, 15.77], [0.0, 5.69, 16.84], [-10.66, 3.59, 17.34], [-10.66, 0.9, 17.86], [0.0, 2.97, 19.41], [-10.66, 5.39, 19.41], [0.0, 7.18, 19.41], [-10.66, 0.9, 20.96], [-10.66, 3.59, 21.48], [0.0, 5.69, 21.98], [0.0, 2.1, 23.06], [-10.66, 7.18, 23.56], [-10.66, 4.49, 24.08], [-12.76, 6.56, 25.6], [-10.65, 1.8, 25.61], [-12.78, 3.58, 25.63], [-10.66, 4.47, 27.12], [-10.67, 7.1, 27.67], [-12.71, 2.02, 28.12], [-0.08, 5.54, 29.34], [-10.68, 3.53, 29.71], [-10.55, 0.51, 30.26], [-4.38, 6.88, 43.41], [-3.77, 4.04, 42.49], [-8.55, 5.18, 42.5], [-7.18, 0.58, 42.5], [-6.49, 3.28, 41.84], [-2.8, 5.93, 41.08], [-4.28, 1.48, 41.06], [-5.99, 6.05, 41.06], [-8.62, 6.87, 40.16], [-8.07, 4.13, 39.5], [-6.47, 1.5, 39.51], [-4.92, 4.16, 39.52], [-4.35, 6.87, 38.7], [-7.03, 6.0, 37.92], [-8.61, 1.46, 37.91], [-3.79, 2.41, 37.9], [-6.48, 3.28, 37.13], [-5.94, 0.55, 36.36], [-4.32, 5.07, 36.37], [-2.75, 0.57, 36.38], [-8.62, 6.86, 35.57], [-4.83, 2.39, 34.87], [-6.48, 5.08, 34.81], [-8.06, 2.35, 34.8], [-4.35, 6.89, 34.11], [-3.75, 4.16, 33.27], [-8.64, 5.06, 33.25], [-7.02, 0.45, 33.16], [-6.42, 3.22, 32.66], [-2.82, 6.04, 31.88], [-4.42, 1.4, 31.77], [-5.71, 5.8, 31.79], [-10.78, 3.29, 43.41], [-10.17, 0.45, 42.49], [-2.15, 1.59, 42.5], [-0.79, 4.17, 42.5], [-0.09, 6.87, 41.84], [-9.2, 2.34, 41.08], [-10.67, 5.07, 41.06], [-12.38, 2.46, 41.06], [-2.22, 3.28, 40.16], [-1.67, 0.54, 39.5], [-0.07, 5.09, 39.51], [-11.31, 0.57, 39.52], [-10.74, 3.28, 38.7], [-0.64, 2.41, 37.92], [-2.21, 5.05, 37.91], [-10.18, 6.0, 37.9], [-0.08, 6.87, 37.13], [-12.3, 4.15, 36.34], [-10.74, 1.51, 36.36], [-9.17, 4.16, 36.36], [-2.15, 3.28, 35.57], [-11.28, 6.02, 34.75], [-0.08, 1.46, 34.74], [-1.64, 6.0, 34.74], [-10.72, 3.23, 34.04], [-10.08, 0.61, 33.09], [-2.26, 1.54, 33.14], [-0.55, 4.16, 33.16], [-0.08, 6.93, 32.37], [-9.0, 2.64, 31.66], [-10.78, 5.08, 31.87], [-12.24, 2.46, 31.67]], "relaxed_positions_A": [[-8.53, 2.9, 7.07], [-6.4, 5.59, 7.24], [-8.53, 0.01, 6.99], [-6.4, 0.9, 8.54], [-6.4, 3.57, 8.99], [-8.53, 5.73, 9.59], [-8.53, 2.07, 10.63], [-6.4, 7.18, 11.15], [-6.4, 4.49, 11.64], [-8.53, 6.56, 13.19], [-6.4, 1.8, 13.19], [-8.53, 3.59, 13.19], [-6.4, 4.49, 14.74], [-6.4, 0.0, 15.26], [-8.53, 2.1, 15.77], [-8.53, 5.69, 16.84], [-6.4, 3.59, 17.34], [-6.4, 0.9, 17.86], [-8.53, 2.97, 19.41], [-6.4, 5.39, 19.41], [-8.53, 7.18, 19.41], [-6.4, 0.9, 20.96], [-6.4, 3.59, 21.48], [-8.53, 5.69, 21.98], [-8.53, 2.1, 23.06], [-6.4, 7.18, 23.56], [-6.4, 4.49, 24.08], [-8.54, 6.54, 25.63], [-6.41, 1.81, 25.62], [-8.55, 3.58, 25.58], [-6.48, 4.46, 27.16], [-6.43, -0.01, 27.65], [-8.58, 2.08, 28.14], [-8.49, 5.66, 29.46], [-6.4, 3.62, 29.77], [-6.75, 0.86, 30.26], [-4.26, 2.9, 7.07], [-2.13, 5.59, 7.24], [-4.26, 0.01, 6.99], [-2.14, 0.9, 8.54], [-2.13, 3.57, 8.99], [-4.27, 5.73, 9.59], [-4.26, 2.07, 10.63], [-2.13, 7.18, 11.15], [-2.13, 4.49, 11.64], [-4.26, 6.56, 13.19], [-2.13, 1.8, 13.19], [-4.26, 3.59, 13.19], [-2.13, 4.49, 14.74], [-2.13, 0.0, 15.26], [-4.26, 2.1, 15.77], [-4.26, 5.69, 16.84], [-2.13, 3.59, 17.34], [-2.13, 0.9, 17.86], [-4.26, 2.97, 19.41], [-2.13, 5.39, 19.41], [-4.26, 7.18, 19.41], [-2.13, 0.9, 20.96], [-2.13, 3.59, 21.48], [-4.26, 5.69, 21.98], [-4.26, 2.1, 23.06], [-2.13, 7.18, 23.56], [-2.13, 4.49, 24.08], [-4.28, 6.57, 25.61], [-2.14, 1.8, 25.63], [-4.27, 3.59, 25.68], [-2.09, 4.5, 27.05], [-2.09, 7.19, 27.69], [-4.31, 2.01, 28.27], [-4.23, 5.61, 29.08], [-2.09, 3.49, 31.01], [-1.98, 0.93, 30.23], [-0.0, 2.9, 7.07], [-10.66, 5.59, 7.24], [-12.79, 0.01, 6.99], [-10.67, 0.9, 8.54], [-10.66, 3.57, 8.99], [-0.0, 5.73, 9.59], [-0.0, 2.07, 10.63], [-10.66, 7.18, 11.15], [-10.66, 4.49, 11.64], [0.0, 6.56, 13.19], [-10.66, 1.8, 13.19], [0.0, 3.59, 13.19], [-10.66, 4.49, 14.74], [-10.66, 0.0, 15.26], [0.0, 2.1, 15.77], [0.0, 5.69, 16.84], [-10.66, 3.59, 17.34], [-10.66, 0.9, 17.86], [0.0, 2.97, 19.41], [-10.66, 5.39, 19.41], [0.0, 7.18, 19.41], [-10.66, 0.9, 20.96], [-10.66, 3.59, 21.48], [0.0, 5.69, 21.98], [0.0, 2.1, 23.06], [-10.66, 7.18, 23.56], [-10.66, 4.49, 24.08], [-12.77, 6.55, 25.62], [-10.65, 1.77, 25.62], [-12.78, 3.57, 25.63], [-10.67, 4.47, 27.16], [-10.67, 7.11, 27.68], [-12.72, 2.01, 28.17], [-0.14, 5.54, 29.43], [-10.68, 3.54, 29.71], [-10.57, 0.54, 30.29], [-4.37, 6.89, 43.48], [-3.76, 4.05, 42.55], [-8.54, 5.19, 42.56], [-7.17, 0.59, 42.56], [-6.48, 3.29, 41.9], [-2.8, 5.94, 41.15], [-4.27, 1.49, 41.13], [-5.98, 6.06, 41.13], [-8.61, 6.88, 40.23], [-8.06, 4.14, 39.56], [-6.46, 1.51, 39.57], [-4.91, 4.18, 39.58], [-4.34, 6.88, 38.76], [-7.03, 6.01, 37.99], [-8.6, 1.47, 37.98], [-3.78, 2.42, 37.97], [-6.47, 3.29, 37.19], [-5.93, 0.56, 36.4], [-4.31, 5.08, 36.42], [-2.73, 0.58, 36.46], [-8.62, 6.89, 35.64], [-4.83, 2.41, 34.94], [-6.47, 5.13, 34.87], [-8.05, 2.39, 34.84], [-4.31, 6.91, 34.16], [-3.73, 4.19, 33.31], [-8.65, 5.1, 33.3], [-6.98, 0.48, 33.24], [-6.4, 3.26, 32.72], [-2.78, 6.04, 31.94], [-4.45, 1.37, 31.8], [-5.68, 5.84, 31.84], [-10.77, 3.3, 43.48], [-10.16, 0.46, 42.55], [-2.14, 1.6, 42.56], [-0.78, 4.18, 42.56], [-0.09, 6.88, 41.9], [-9.19, 2.35, 41.15], [-10.67, 5.08, 41.13], [-12.38, 2.47, 41.13], [-2.22, 3.29, 40.23], [-1.66, 0.55, 39.56], [-0.07, 5.1, 39.57], [-11.31, 0.59, 39.58], [-10.74, 3.29, 38.76], [-0.63, 2.42, 37.99], [-2.2, 5.06, 37.98], [-10.18, 6.01, 37.97], [-0.07, 6.88, 37.19], [-12.28, 4.16, 36.39], [-10.74, 1.52, 36.4], [-9.15, 4.16, 36.43], [-2.15, 3.3, 35.62], [-11.28, 6.04, 34.81], [-0.06, 1.47, 34.8], [-1.62, 6.03, 34.79], [-10.7, 3.25, 34.08], [-10.05, 0.62, 33.15], [-2.26, 1.56, 33.18], [-0.53, 4.19, 33.22], [-0.04, 6.97, 32.43], [-8.98, 2.75, 31.66], [-10.77, 5.1, 31.9], [-12.2, 2.5, 31.7]], "largest_force_eV_per_A": 0.048}, "notes_on_the_results": {"warnings": ["The Fermi level has reached r²SCAN's own conduction band, whose carriers hold it back, so the barriers are less sure. The edges are read just behind the relaxed atoms.", "A negative barrier's size isn't reliable, since the edges were corrected after the charge had settled, and the k-mesh misses the band's extremum. It means that there is little or no barrier, and that the other is about the gap.", "The joined cell has rearranged, moving an atom of As in CaAgAs by 1.2 Å, and another search could end elsewhere.", "The crystals have begun to react or mix, and the values include that. These atoms have lost at least half of their shortest bonds to their own crystal, and are bonded to the other: 1 As of CaAgAs (from Ca to Nb).", "The comparison with measurements had no search of the whole zone, and took every spin–orbit shift from r²SCAN, so it doesn't test how the edges of CaAgAs are found here."]}, "run_times": ["structure search with the learned potential PET-MAD and D3 (172 atoms): 450 s on 16 vCPUs (AMD EPYC).", "r²SCAN+rVV10 potentials and edges of a bulk crystal in our DFT code (9 atoms): 6 s on 16 vCPUs (AMD EPYC).", "HSE06 band edges of a bulk crystal in our DFT code (9 atoms): 12 s on 16 vCPUs (AMD EPYC).", "r²SCAN+rVV10 relaxation of a slab in our DFT code, 7 runs (64 to 172 atoms): 56 to 1,195 s each on 16 vCPUs (AMD EPYC, Intel Xeon).", "r²SCAN+rVV10 single point of a slab in our DFT code, 3 runs (172 atoms): 600 to 793 s each on 60 vCPUs (AMD EPYC).", "r²SCAN+rVV10 single point of a slab in our DFT code, 4 runs (64 to 108 atoms): 118 to 516 s each on 16 vCPUs (Intel Xeon).", "HSE06 band edges of CaAgAs, at listed points and over the zone, in our DFT code (9 atoms): 65 s on 16 vCPUs (Intel Xeon).", "HSE06 band edges of CaAgAs over the zone, without and with spin–orbit coupling, each started from r²SCAN, in our DFT code (9 atoms): 1,268 s on 16 vCPUs (Intel Xeon)."]}